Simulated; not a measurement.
{"material": "R-3m PtCoO₂(0001) on Cmce FeSi₂(201)", "family": "metals on semiconductors and insulators", "design": {"substrate": "FeSi2", "film": "PtCoO2", "fit": 1}, "method": "One abrupt interface between two stoichiometric slabs in vacuum, at 0 K, with the film strained to the substrate. Indices are on the axes of each space group's standard setting. Each crystal was relaxed beforehand in r²SCAN+rVV10 in VASP. The learned potential PET-MAD ranked its faces and endings, and with D3 chose the arrangement, and but for magnetic metals and some other magnets set the film's thinning and inner displacements and each slab's far face, which DFT holds as they are. r²SCAN+rVV10 in our DFT code (PAW, 480 eV, dipole correction) relaxed up to 6 Å on each side of the interface, and the same atoms of each slab alone, for up to three pairs of endings. The values are those of the pair with the highest work of separation less the cost of its two cuts, which is the potential's less what the bare slabs gain in DFT. Band edges are those of the unstrained bulk crystals in HSE06, plus any spin–orbit shift from r²SCAN in VASP, lined up by the atoms' potentials in each slab's middle, and followed to the interface along any field there.", "check_against_measurements": {"summary": "The barriers were compared with published measurements on 249 pairs, whatever face was measured and with a pair's two barriers related by its measured gap, and were 0.45 eV off for electrons and 0.53 for holes (root mean square), with the largest misses on wide gaps. Their differences between two substrates under one metal beat predicting none, though for electrons only narrowly without the gaps of over 5 eV, but those between two metals on one substrate didn't: they were 0.44 eV off against 0.38, though 70% of those measured at 0.2 eV or more had the right sign. The works were compared with those of 62 pairs, mostly from liquid drops on ceramics or glass and then raised by 28% (the median by which the solid metals' calculated surface energies exceed their liquids' measured surface tensions), and were 0.76 J/m² too high on average, most of all on nitrides, SiC and diamond, and their differences were worse than predicting none (1.04 against 0.54 J/m²). The dipole is unchecked. Where two metals' barriers were calculated to differ by 0.65 eV or more, the measured difference was typically a third of that, so a ranking of metals is the calculation's, and may not hold in real contacts. The 25 electron barriers that were calculated at 0.6 eV or less, with 1.5 eV or more for holes, were 0.5 eV too low on average. About a fifth of the library was added after this comparison: most of its magnets, ordered alloys and semimetals, every crystal of over 24 atoms, and those with Pr, Nd or a noble gas. Eleven electron barriers with those metals, seven of them Cr's, were then 0.77 eV off, or 0.43 without Cr on BN, which was 2.2 eV too low. Three more were stopped unfinished.", "properties": {"electron barrier": {"bar": "missed, with an error in a change of substrate of 0.63 eV, against a bar of 0.40 and 1.31 for predicting no change", "least_change_taken_as_resolved": "0.65 eV"}, "hole barrier": {"bar": "missed, with an error in a change of substrate of 0.80 eV, against a bar of 0.40 and 1.71 for predicting no change", "least_change_taken_as_resolved": "0.8 eV"}}, "failed": {"a barrier's change between two metals on one substrate": "an error of 0.44 eV, against a bar of 0.40 and 0.38 for predicting no change", "work of separation": "an error in a change of 1.04 J/m², against a bar of 0.45 and 0.54 for predicting no change"}}, "known_limit": "Against measurements of liquid metals on crystals with a gap, this method's works of separation did worse than predicting no change. They are those of ideal, clean faces, and can be many times the measured ones, above all on diamond, SiC and nitrides.", "warnings": ["Nothing tests how far the two crystals would react in time, or whether this interface could be grown. Other faces, endings or oxygen contents can give very different values."], "caution": "Some of these results are doubtful; see the notes after them.", "substrate": {"formula": "FeSi2", "space_group": "Cmce", "lattice_lengths_A": [9.8, 7.695, 7.743], "face": "(201)", "cells_in_the_ending": 1, "outer_planes_before_relaxing": "Si₂, Fe at 0.4 Å, FeSi₂ at 0.9 Å, FeSi₂ at 1.4 Å (the cut goes through a plane of FeSi₄, and leaves it partly filled, with Si₂)", "on_the_relaxed_bare_face": "each element's outermost atom lies at a depth of 0.0 Å for Si and 0.4 Å for Fe", "hse06_gap_eV": 1.62, "r2scan_rvv10_gap_without_spin_orbit_coupling_eV": 0.97, "spin_orbit_coupling_included": false, "bare_ionisation_energy_eV": 5.16, "bare_electron_affinity_eV": 3.54}, "film": {"formula": "PtCoO2", "space_group": "R-3m", "lattice_lengths_A": [2.815, 2.815, 17.819], "face": "(0001)", "cells_in_the_ending": 1, "outer_planes_before_relaxing": "Pt, O at 2.0 Å, Co at 3.0 Å", "on_the_relaxed_bare_face": "each element's outermost atom lies at a depth of 0.0 Å for Pt, 2.0 Å for O and 3.0 Å for Co", "note": "The lattice lengths are the unstrained crystal's, and the bare levels the strained film's.", "bare_work_function_eV": 5.1}, "fit": "10 cells of PtCoO₂(0001) on 1 of FeSi₂(201), with [41-50] along [010], in 70.5 Å² and 212 atoms; the film is strained by +5.0% and −2.1% in the plane and −0.3% along its normal", "values": {"electron_barrier_eV": 1.09, "hole_barrier_eV": 0.53, "work_of_separation_J_per_m2": 5.5, "shortest_distance_across_A": 2.25, "interface_dipole_eV": 0.47}, "standard_errors": {"work_of_separation_J_per_m2": 0.05, "electron_barrier_eV": 0.11, "hole_barrier_eV": 0.11, "interface_dipole_eV": 0.05, "shortest_distance_across_A": 0.03}, "definitions": {"electron_barrier_eV": "The substrate's conduction edge less the Fermi level.", "hole_barrier_eV": "The Fermi level less the substrate's valence edge.", "work_of_separation_J_per_m2": "The energy to part the interface into two relaxed slabs, with the film still strained.", "shortest_distance_across_A": "The shortest distance between an atom of the substrate and one of the film.", "interface_dipole_eV": "How far joining raises the film's levels against the substrate's, from where a common vacuum level puts them.", "standard_errors": "Rough allowances for tied endings, a field in a slab, charge in r²SCAN's bands or a semimetal's gap on the k-mesh. They aren't statistical, and leave out the method's own error."}, "search": ["the learned potential PET-MAD, with D3's dispersion, relaxed 120 placings of 6 pairs of endings, and has a work of separation of 5.44 J/m² for this one", "FeSi₂ ends, before relaxing and in one cell of its face, in Si₂, Fe at 0.4 Å, FeSi₂ at 0.9 Å, FeSi₂ at 1.4 Å (the cut goes through a plane of FeSi₄, and leaves it partly filled, with Si₂)", "PtCoO₂ ends, before relaxing and in one cell of its face, in Pt, O at 2.0 Å, Co at 3.0 Å"], "other_endings": ["in the same DFT with FeSi₂ ending in Si, FeSi at 0.4 Å, FeSi₂ at 1.1 Å, FeSi₂ at 1.4 Å (the cut goes through a plane of FeSi₂, and leaves it partly filled, with Si), which ranks 0.08 J/m² behind: electron barrier 1.29 eV, hole barrier 0.33 eV, dipole +0.38 eV and work of separation 5.47 J/m², with a bare ionisation energy of 5.06 eV for FeSi₂ and Pt–Si nearest across (its joined cell's furthest atom, of Pt, moved 1.12 Å; less sure, for charge in r²SCAN's own bands, states deep in a bare slab's gap and the start of a reaction or of mixing)", "in the same DFT with FeSi₂ ending in another arrangement of the same planes, which ranks 0.09 J/m² behind: electron barrier 1.30 eV, hole barrier 0.32 eV, dipole +0.38 eV and work of separation 5.39 J/m², with a bare ionisation energy of 5.04 eV for FeSi₂ and Pt–Si nearest across (its joined cell's furthest atom, of Pt, moved 1.62 Å; less sure, for charge in r²SCAN's own bands, states deep in a bare slab's gap, a rearranged joined cell and the start of a reaction or of mixing)", "another pair of endings ties with the first, in this ranking or in the potential's alone, so its values could have come first"], "bonding": "shortest distance across 2.25 Å (Pt–Si, the film's atom first); contacts within 1.17 times their covalent radii and 0.7 Å of both atoms' shortest: Pt–Si 28.4 per nm² at 2.25–2.87 Å, Pt–Fe 12.8 per nm² at 2.44–2.89 Å", "structure": {"cell_A": [[7.695, 0.0, 0.0], [3.847, 9.163, 0.0], [0.0, 0.0, 48.0]], "symbols": "Si Si Fe Fe Si Si Si Si Fe Fe Si Si Si Si Fe Fe Si Si Si Si Fe Fe Si Si Si Si Fe Fe Si Si Si Si Fe Fe Si Si Si Si Fe Fe Si Si Si Si Fe Fe Si Si Si Si Fe Fe Si Si Si Si Fe Fe Si Si Si Si Fe Fe Si Si Si Si Fe Fe Si Si Si Si Fe Fe Si Si Si Si Fe Fe Si Si Si Si Fe Fe Si Si Si Si Fe Fe Si Si Si Si Fe Fe Si Si Si Si Fe Fe Si Si Si Si Fe Fe Si Si Si Si Fe Fe Si Si Si Si Fe Fe Si Si Si Si Fe Fe Si Si O Co O Pt O Co O Pt O Co O Pt O Co O Pt O Co O Pt O Co O Pt O Co O Pt O Co O Pt O Co O Pt O Co O Pt O Co O Pt O Co O Pt O Co O Pt O Co O Pt O Co O Pt O Co O Pt O Co O Pt O Co O Pt O Co O Pt O Co O Pt", "substrate_atoms": 132, "positions_from_the_learned_potential_A": [[8.11, 2.83, 7.13], [7.86, 7.18, 7.23], [7.65, 5.03, 7.62], [2.34, 1.92, 8.03], [2.09, 4.27, 8.0], [5.58, 8.92, 8.15], [5.56, 4.89, 8.45], [5.99, 0.37, 8.48], [6.28, 2.7, 8.54], [7.72, 8.67, 8.91], [3.51, 6.08, 9.09], [8.06, 1.49, 9.15], [7.29, 6.37, 9.38], [4.24, 1.86, 9.25], [3.88, 8.32, 9.51], [9.16, 5.18, 10.04], [9.46, 7.55, 10.01], [2.14, 2.94, 10.09], [5.96, 8.18, 10.47], [5.57, 3.58, 10.53], [5.32, 5.97, 10.57], [7.7, 2.8, 11.03], [4.21, 0.22, 11.16], [3.48, 4.77, 11.22], [0.35, 0.49, 11.38], [7.34, 5.06, 11.44], [3.85, 2.45, 11.59], [10.05, 8.44, 12.07], [5.96, 1.66, 12.11], [9.43, 6.23, 12.16], [1.74, 2.31, 12.51], [5.95, 6.86, 12.59], [2.37, 0.08, 12.58], [3.85, 6.07, 13.08], [7.35, 3.47, 13.25], [8.04, 8.03, 13.28], [3.5, 3.77, 13.44], [4.19, 8.33, 13.47], [7.69, 5.72, 13.63], [5.33, 2.54, 14.13], [5.59, 4.94, 14.16], [5.95, 0.32, 14.21], [9.8, 5.59, 14.57], [1.74, 0.97, 14.63], [1.49, 3.36, 14.65], [3.85, 0.18, 15.15], [4.19, 6.74, 15.32], [7.35, 2.14, 15.35], [8.04, 7.04, 15.51], [3.5, 2.44, 15.54], [3.85, 9.0, 15.7], [6.21, 5.82, 16.2], [5.95, 8.21, 16.23], [5.59, 3.59, 16.28], [9.44, 8.86, 16.64], [2.1, 4.24, 16.7], [10.06, 6.63, 16.72], [7.69, 3.45, 17.22], [3.5, 0.85, 17.39], [4.19, 5.41, 17.42], [7.35, 1.15, 17.58], [8.04, 5.71, 17.61], [3.85, 3.1, 17.77], [5.33, 9.09, 18.27], [1.74, 2.32, 18.3], [5.95, 6.86, 18.35], [5.95, 2.97, 18.71], [9.44, 7.51, 18.77], [5.33, 0.74, 18.79], [3.85, 6.72, 19.29], [8.04, 4.12, 19.46], [7.35, 8.68, 19.49], [4.19, 4.42, 19.65], [11.2, 8.98, 19.68], [7.69, 6.38, 19.84], [2.36, 3.2, 20.34], [9.8, 5.59, 20.37], [1.74, 0.97, 20.42], [5.59, 6.24, 20.78], [5.95, 1.62, 20.84], [6.21, 4.01, 20.86], [3.85, 0.83, 21.36], [3.5, 7.39, 21.53], [8.04, 2.79, 21.56], [7.35, 7.69, 21.72], [4.19, 3.09, 21.75], [7.69, 0.48, 21.91], [9.18, 6.47, 22.41], [9.44, 8.86, 22.44], [2.1, 4.24, 22.49], [2.1, 0.35, 22.85], [5.59, 4.89, 22.91], [5.33, 7.28, 22.93], [7.69, 4.1, 23.43], [4.19, 1.5, 23.6], [3.5, 6.06, 23.63], [8.04, 1.8, 23.79], [7.35, 6.36, 23.82], [3.85, 3.76, 23.98], [6.2, 0.59, 24.48], [5.95, 2.98, 24.51], [9.45, 7.52, 24.55], [1.75, 3.6, 24.92], [5.96, 8.16, 24.95], [2.33, 1.37, 24.98], [3.86, 7.36, 25.48], [7.37, 4.77, 25.64], [4.18, 0.19, 25.67], [3.51, 5.08, 25.83], [0.32, 0.43, 25.89], [7.71, 7.04, 26.02], [5.34, 3.85, 26.55], [5.61, 6.24, 26.53], [5.95, 1.62, 26.65], [9.83, 6.9, 26.96], [1.71, 2.15, 27.07], [9.2, 4.66, 27.02], [3.85, 1.46, 27.53], [4.28, 8.01, 27.77], [7.37, 3.42, 27.72], [8.07, 8.39, 27.85], [3.43, 3.64, 27.77], [7.65, 1.09, 28.16], [6.3, 7.17, 28.5], [2.13, 0.32, 28.9], [5.66, 4.93, 28.65], [5.48, 1.05, 29.11], [9.9, 5.46, 29.04], [10.08, 8.0, 29.04], [7.79, 4.82, 29.41], [7.58, 2.55, 30.0], [8.04, 7.08, 29.88], [3.91, 2.71, 40.87], [2.87, 1.48, 40.01], [1.82, 0.24, 39.02], [1.82, 0.24, 37.05], [1.81, 0.24, 35.03], [3.85, 2.68, 34.1], [2.82, 1.44, 33.13], [2.85, 1.29, 30.88], [9.3, 4.55, 40.87], [8.26, 3.31, 40.01], [7.2, 2.07, 39.02], [7.21, 2.08, 37.05], [7.23, 2.08, 35.04], [9.25, 4.49, 34.14], [8.23, 3.28, 33.16], [9.16, 3.56, 31.26], [6.61, 3.63, 40.87], [5.57, 2.4, 40.01], [4.51, 1.16, 39.02], [4.52, 1.16, 37.05], [4.52, 1.16, 35.06], [6.55, 3.6, 34.11], [5.49, 2.38, 33.19], [5.59, 2.3, 31.09], [9.69, 7.3, 40.87], [8.64, 6.06, 40.01], [7.59, 4.82, 39.02], [7.59, 4.82, 37.05], [7.59, 4.84, 35.05], [9.63, 7.26, 34.14], [8.62, 6.01, 33.18], [9.6, 6.23, 31.3], [6.99, 6.38, 40.87], [5.95, 5.15, 40.01], [4.9, 3.91, 39.02], [4.9, 3.91, 37.05], [4.91, 3.91, 35.05], [6.92, 6.35, 34.09], [5.87, 5.1, 33.15], [6.09, 4.99, 31.1], [4.3, 5.46, 40.87], [3.26, 4.23, 40.01], [2.2, 2.99, 39.02], [2.21, 2.99, 37.05], [2.21, 2.97, 35.05], [4.22, 5.42, 34.09], [3.16, 4.17, 33.17], [3.76, 3.85, 30.01], [7.38, 9.13, 40.87], [6.34, 7.89, 40.01], [5.28, 6.66, 39.02], [5.29, 6.66, 37.05], [5.29, 6.66, 35.04], [7.3, 9.1, 34.1], [6.25, 7.86, 33.14], [6.24, 7.79, 31.07], [4.68, 8.21, 40.87], [3.64, 6.98, 40.01], [2.59, 5.74, 39.02], [2.59, 5.74, 37.05], [2.6, 5.74, 35.07], [4.6, 8.16, 34.07], [3.53, 6.91, 33.16], [4.22, 6.56, 29.85], [1.22, 1.8, 40.87], [7.87, 0.56, 40.01], [10.67, 8.49, 39.02], [10.67, 8.49, 37.05], [10.69, 8.51, 35.05], [1.16, 1.74, 34.07], [7.81, 0.5, 33.09], [0.17, 0.38, 30.81], [6.22, 0.88, 40.87], [9.03, 8.81, 40.01], [7.97, 7.57, 39.02], [7.98, 7.57, 37.05], [7.96, 7.58, 35.06], [6.17, 0.85, 34.1], [8.94, 8.79, 33.2], [9.04, 8.84, 31.15]], "relaxed_positions_A": [[8.11, 2.83, 7.13], [7.86, 7.18, 7.23], [7.65, 5.03, 7.62], [2.34, 1.92, 8.03], [2.09, 4.27, 8.0], [5.58, 8.92, 8.15], [5.56, 4.89, 8.45], [5.99, 0.37, 8.48], [6.28, 2.7, 8.54], [7.72, 8.67, 8.91], [3.51, 6.08, 9.09], [8.06, 1.49, 9.15], [7.29, 6.37, 9.38], [4.24, 1.86, 9.25], [3.88, 8.32, 9.51], [9.16, 5.18, 10.04], [9.46, 7.55, 10.01], [2.14, 2.94, 10.09], [5.96, 8.18, 10.47], [5.57, 3.58, 10.53], [5.32, 5.97, 10.57], [7.7, 2.8, 11.03], [4.21, 0.22, 11.16], [3.48, 4.77, 11.22], [0.35, 0.49, 11.38], [7.34, 5.06, 11.44], [3.85, 2.45, 11.59], [10.05, 8.44, 12.07], [5.96, 1.66, 12.11], [9.43, 6.23, 12.16], [1.74, 2.31, 12.51], [5.95, 6.86, 12.59], [2.37, 0.08, 12.58], [3.85, 6.07, 13.08], [7.35, 3.47, 13.25], [8.04, 8.03, 13.28], [3.5, 3.77, 13.44], [4.19, 8.33, 13.47], [7.69, 5.72, 13.63], [5.33, 2.54, 14.13], [5.59, 4.94, 14.16], [5.95, 0.32, 14.21], [9.8, 5.59, 14.57], [1.74, 0.97, 14.63], [1.49, 3.36, 14.65], [3.85, 0.18, 15.15], [4.19, 6.74, 15.32], [7.35, 2.14, 15.35], [8.04, 7.04, 15.51], [3.5, 2.44, 15.54], [3.85, 9.0, 15.7], [6.21, 5.82, 16.2], [5.95, 8.21, 16.23], [5.59, 3.59, 16.28], [9.44, 8.86, 16.64], [2.1, 4.24, 16.7], [10.06, 6.63, 16.72], [7.69, 3.45, 17.22], [3.5, 0.85, 17.39], [4.19, 5.41, 17.42], [7.35, 1.15, 17.58], [8.04, 5.71, 17.61], [3.85, 3.1, 17.77], [5.33, 9.09, 18.27], [1.74, 2.32, 18.3], [5.95, 6.86, 18.35], [5.95, 2.97, 18.71], [9.44, 7.51, 18.77], [5.33, 0.74, 18.79], [3.85, 6.72, 19.29], [8.04, 4.12, 19.46], [7.35, 8.68, 19.49], [4.19, 4.42, 19.65], [11.2, 8.98, 19.68], [7.69, 6.38, 19.84], [2.36, 3.2, 20.34], [9.8, 5.59, 20.37], [1.74, 0.97, 20.42], [5.59, 6.24, 20.78], [5.95, 1.62, 20.84], [6.21, 4.01, 20.86], [3.85, 0.83, 21.36], [3.5, 7.39, 21.53], [8.04, 2.79, 21.56], [7.35, 7.69, 21.72], [4.19, 3.09, 21.75], [7.69, 0.48, 21.91], [9.18, 6.47, 22.41], [9.44, 8.86, 22.44], [2.1, 4.24, 22.49], [2.1, 0.35, 22.85], [5.59, 4.89, 22.91], [5.33, 7.28, 22.93], [7.69, 4.1, 23.43], [4.19, 1.5, 23.6], [3.5, 6.06, 23.63], [8.04, 1.8, 23.79], [7.35, 6.36, 23.82], [3.85, 3.76, 23.98], [6.21, 0.58, 24.5], [5.96, 2.96, 24.51], [9.44, 7.51, 24.58], [1.74, 3.61, 24.94], [5.96, 8.17, 24.97], [2.35, 1.39, 25.01], [3.85, 7.38, 25.51], [7.36, 4.77, 25.66], [4.19, 0.18, 25.7], [3.5, 5.13, 25.82], [0.33, 0.44, 25.92], [7.71, 7.04, 26.05], [5.34, 3.86, 26.53], [5.61, 6.24, 26.56], [5.95, 1.63, 26.66], [9.81, 6.89, 27.08], [1.69, 2.11, 27.1], [9.17, 4.67, 27.06], [3.86, 1.5, 27.57], [4.27, 8.0, 27.81], [7.37, 3.41, 27.78], [8.03, 8.39, 27.91], [3.39, 3.66, 27.62], [7.65, 1.08, 28.2], [6.29, 7.13, 28.53], [2.14, 0.31, 28.9], [5.61, 4.88, 28.68], [5.5, 1.1, 29.14], [9.89, 5.12, 29.26], [10.06, 8.08, 29.15], [7.71, 4.79, 29.51], [7.65, 2.51, 30.08], [8.06, 7.01, 29.89], [3.87, 2.66, 40.92], [2.83, 1.42, 40.06], [1.77, 0.18, 39.07], [1.78, 0.19, 37.1], [1.76, 0.17, 35.09], [3.8, 2.62, 34.15], [2.77, 1.38, 33.19], [2.73, 1.13, 30.98], [9.26, 4.49, 40.92], [8.21, 3.26, 40.06], [7.16, 2.02, 39.07], [7.16, 2.02, 37.1], [7.19, 2.02, 35.09], [9.21, 4.44, 34.18], [8.21, 3.22, 33.18], [9.29, 3.58, 31.29], [6.56, 3.57, 40.92], [5.52, 2.34, 40.06], [4.47, 1.1, 39.07], [4.47, 1.1, 37.1], [4.48, 1.11, 35.11], [6.52, 3.54, 34.16], [5.47, 2.31, 33.25], [5.66, 2.23, 31.2], [9.64, 7.24, 40.92], [8.6, 6.0, 40.06], [7.54, 4.77, 39.07], [7.55, 4.77, 37.1], [7.56, 4.78, 35.1], [9.58, 7.2, 34.19], [8.58, 5.97, 33.21], [9.68, 6.28, 31.37], [6.95, 6.32, 40.92], [5.91, 5.09, 40.06], [4.85, 3.85, 39.07], [4.86, 3.85, 37.1], [4.87, 3.86, 35.1], [6.88, 6.29, 34.14], [5.85, 5.03, 33.2], [5.9, 4.91, 31.14], [4.25, 5.41, 40.92], [3.21, 4.17, 40.06], [2.16, 2.93, 39.07], [2.16, 2.93, 37.1], [2.16, 2.92, 35.11], [4.17, 5.36, 34.13], [3.1, 4.1, 33.18], [3.85, 3.44, 29.81], [7.33, 9.07, 40.92], [6.29, 7.84, 40.06], [5.24, 6.6, 39.07], [5.24, 6.6, 37.1], [5.23, 6.59, 35.09], [7.25, 9.04, 34.16], [6.21, 7.78, 33.19], [6.23, 7.64, 31.1], [4.64, 8.15, 40.92], [3.6, 6.92, 40.06], [2.54, 5.68, 39.07], [2.55, 5.68, 37.1], [2.56, 5.68, 35.11], [4.56, 8.1, 34.12], [3.47, 6.84, 33.18], [4.12, 6.47, 29.76], [1.18, 1.74, 40.92], [7.83, 0.51, 40.06], [10.62, 8.43, 39.07], [10.63, 8.43, 37.1], [10.64, 8.44, 35.1], [1.13, 1.69, 34.12], [7.77, 0.43, 33.13], [0.12, 0.34, 30.9], [6.18, 0.82, 40.92], [8.98, 8.75, 40.06], [7.93, 7.51, 39.07], [7.93, 7.52, 37.1], [7.92, 7.52, 35.11], [6.13, 0.79, 34.16], [8.89, 8.74, 33.25], [8.93, 8.83, 31.21]], "largest_force_eV_per_A": 0.037}, "notes_on_the_results": {"warnings": ["Alone, the slab of FeSi₂ has states deep in its gap, as a face that isn't fully reconstructed does. Its bare levels, the dipole and the work may therefore be far from a real surface's, and so may the line-up where the crystals hardly bond.", "The joined cell has rearranged, moving an atom of Pt in PtCoO₂ by 1.7 Å, and another search could end elsewhere.", "The crystals have begun to react or mix, and the values include that. These atoms have lost at least half of their shortest bonds to their own crystal, and are bonded to the other: 2 Pt of PtCoO₂ (from O to Si)."]}, "run_times": ["structure search with the learned potential PET-MAD and D3 (212 atoms): 1,191 s on 16 vCPUs (AMD EPYC).", "r²SCAN+rVV10 potentials and edges of a bulk crystal in our DFT code (24 atoms): 9 s on 16 vCPUs (AMD EPYC).", "HSE06 band edges of a bulk crystal in our DFT code (24 atoms): 19 s on 16 vCPUs (AMD EPYC).", "r²SCAN+rVV10 relaxation of a slab in our DFT code, 7 runs (80 to 212 atoms): 104 to 1,088 s each on 16 vCPUs (AMD EPYC, Intel Xeon).", "r²SCAN+rVV10 single point of a slab in our DFT code, 3 runs (212 atoms): 285 to 828 s each on 60 vCPUs (Intel Xeon).", "r²SCAN+rVV10 single point of a slab in our DFT code, 4 runs (80 to 132 atoms): 159 to 417 s each on 16 vCPUs (AMD EPYC, Intel Xeon)."]}